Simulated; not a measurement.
{"formula": "Ga3Sn5F19", "space_group": "I4cm", "property": "orbital make-up of the electronic states", "method": {"name": "r²SCAN, with Löwdin's projections of the states", "program": "our DFT code", "known_error": "In our tests on 61 crystals, our DFT code and VASP agreed within 0.05 eV on a centre and 1 point on a share nine times in ten, but another choice of orbitals often changes a share by 10 to 60% of itself, and typically moves a centre by 0.1 eV, or by 0.3 for an early metal's d and 0.7 for a metal's p."}, "notes": ["Our DFT code projects the states on free atoms' orbitals, made orthogonal by Löwdin's method, and our own script averages over energy, so counts and shares are approximate.", "A shell's centre is the mean energy of the middle 80% of its filled states, over all its element's atoms, and its marks are the means around their 10% and 90% points. Its count includes its share of the bonds, so a formally empty shell has one too.", "What a shell has below the lowest energy that is counted, as in the 2s bands of N, O and F, is left out, so its count can be short.", "Energies are from the valence-band top, and states are counted down to −12 eV, or −17 for Ga 4s and Sn 5s. A shell may have gaps between its marks, so its centre is a mean and needn't be a level. Weight in a distant band can pull a mark far out, and the centre too.", "The shares of the highest filled and the lowest empty state are means over any states that are degenerate with them. Those within 0.3 eV can differ, since a flatter band nearby can outweigh that state.", "The rest of the states lies in shells that aren't named, such as most elements' outer s, or in no orbital, as between the atoms.", "These states are calculated without spin–orbit coupling, which would split Sn 5p.", "The remaining notes are on the crystal's structure and ground state.", "The gap of a halide in r²SCAN is typically 25 to 35% too narrow, by our tests."], "values": {"filled_shells": {"Ga 4s": {"electrons_per_atom": 0.4, "centre_eV": -7.49, "lower_mark_eV": -8.1, "upper_mark_eV": -5.3}, "Ga 4p": {"electrons_per_atom": 0.6, "centre_eV": -5.36, "lower_mark_eV": -6.7, "upper_mark_eV": -3.2}, "Sn 5s": {"electrons_per_atom": 1.8, "centre_eV": -3.08, "lower_mark_eV": -7.4, "upper_mark_eV": -0.3}, "Sn 5p": {"electrons_per_atom": 0.7, "centre_eV": -4.0, "lower_mark_eV": -5.9, "upper_mark_eV": -0.6}, "F 2p": {"electrons_per_atom": 5.6, "centre_eV": -4.15, "lower_mark_eV": -6.4, "upper_mark_eV": -2.9}}, "shares_within_0.3_eV_of_the_valence_band_top_percent": {"Sn 5s": 54, "F 2p": 39, "Sn 5p": 6, "the rest": 2}, "shares_within_0.3_eV_of_the_conduction_band_bottom_percent": {"Sn 5p": 66, "Ga 4s": 11, "F 2p": 10, "Sn 5s": 1, "Ga 4p": 1, "the rest": 11}, "shares_of_the_highest_filled_state_percent": {"Sn 5s": 55, "F 2p": 39, "Sn 5p": 5, "the rest": 1}, "shares_of_the_lowest_empty_state_percent": {"Sn 5p": 64, "Ga 4s": 13, "F 2p": 9, "Sn 5s": 1, "Ga 4p": 1, "the rest": 12}}, "structure": {"cell": {"a": 14.268, "c": 7.912}, "sites": [["Ga", "4a", 0, 0, 0], ["Ga", "8c", 0.1583, 0.6583, 0.2317], ["Sn", "4b", 0.5, 0, 0.0965], ["Sn", "16d", 0.0719, 0.2279, 0.1489], ["F", "4a", 0, 0, 0.2571], ["F", "8c", 0.0702, 0.5702, 0.318], ["F", "8c", 0.1183, 0.6183, 0.6619], ["F", "8c", 0.2411, 0.7411, 0.1391], ["F", "16d", 0.0326, 0.1268, 0.5119], ["F", "16d", 0.0571, 0.3097, 0.5809], ["F", "16d", 0.1088, 0.2519, 0.8876]], "relaxed_in": "r²SCAN", "starting_structure": "a guess, made by putting other elements into another crystal's structure, and relaxing or resizing it with learned potentials"}, "ground_state": {"method": "r²SCAN", "program": "our DFT code", "energy_above_hull_meV_per_atom": 6, "magnetic_order": "none"}, "run_times": {"this_property": ["Our DFT code, r²SCAN single point with density of states (54 atoms, 4×4×4 k-mesh, 8×8×8 k-mesh for the density of states): 5.6 min on 16 vCPUs (AMD EPYC)."]}}